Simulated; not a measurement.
{"material": "amorphous Si₅₃Ta₄₁Ti₆ oxynitride with 9% N", "family": "silicate, aluminate and oxynitride glasses", "design": {"Al": 0, "Mg": 0, "Sr": 0, "La": 0, "Y": 0, "Sc": 0, "Ta": 41, "Ti": 6, "nitrogen": 9}, "nominal_atomic_percent": {"Si": 17.04, "Ta": 13.18, "Ti": 1.93, "O": 61.74, "N": 6.11}, "method": "One small cell of this glass, which a learned potential quenched from the melt. r²SCAN in the DFT code relaxed the atoms without spin, in a cell whose volume the potential had set, and HSE06 was run on the result. A gap lies between a cell's highest filled and lowest empty levels at Γ, so tail and defect states count. The formation energy is from the elements' crystals and O₂ and N₂ molecules, with no correction. The quench is many orders of magnitude faster than any real melt's, and the glass has no hydrogen or pores, so a deposited film may be denser or lighter. This composition may crystallise, unmix or lose nitrogen when it is really melted.", "check_against_measurements": "None of these values has been checked against measurements.", "atoms_in_the_cell": {"N": 5, "O": 50, "Si": 14, "Ta": 11, "Ti": 1}, "shows_crystalline_order": false, "formation_energy_ev_per_atom": -2.704, "r2scan_gap_ev": 2.103, "hse06_gap_ev": 3.021, "relaxation": {"converged": true, "steps": 24, "energy_change_ev": -0.536, "largest_force_left_ev_per_angstrom": 0.053}, "structure_from_the_learned_potential": {"cubic_cell_side_angstrom": 10.806, "positions_angstrom": {"N": [[2.411, 1.686, 0.956], [5.193, 0.609, 1.783], [7.012, 9.189, 2.281], [1.689, 6.784, 10.691], [0.934, 2.262, 9.303]], "O": [[9.816, 2.008, 1.904], [4.347, 5.851, 9.071], [9.462, 1.113, 8.633], [9.507, 3.985, 3.847], [0.999, 3.997, 0.768], [6.625, 7.142, 8.784], [5.702, 10.073, 4.363], [7.797, 3.714, 1.73], [3.828, 1.34, 4.103], [5.274, 2.484, 7.822], [9.862, 3.893, 8.035], [9.674, 8.549, 1.872], [1.457, 3.668, 4.037], [8.75, 5.776, 9.444], [6.417, 5.316, 10.651], [3.03, 3.725, 9.988], [2.77, 9.731, 2.299], [2.721, 9.592, 6.137], [8.717, 9.029, 7.925], [8.892, 6.291, 2.787], [7.444, 1.435, 0.598], [7.46, 7.698, 5.109], [0.172, 8.72, 6.559], [5.567, 0.674, 9.75], [10.066, 7.894, 4.418], [5.162, 10.647, 7.167], [9.272, 3.021, 10.401], [6.358, 6.127, 2.957], [1.883, 1.988, 6.592], [7.107, 2.033, 6.135], [4.838, 7.813, 7.094], [0.704, 6.618, 2.571], [4.064, 3.488, 5.491], [7.764, 7.501, 0.343], [9.178, 6.351, 6.862], [2.089, 8.23, 8.295], [9.852, 1.635, 4.873], [8.515, 10.013, 5.635], [5.826, 5.262, 7.036], [8.584, 9.922, 10.728], [0.341, 6.246, 8.503], [4.627, 7.861, 4.508], [5.316, 2.954, 0.26], [0.982, 10.68, 7.961], [6.809, 4.143, 4.708], [1.38, 1.232, 3.665], [3.25, 0.963, 8.588], [0.026, 8.711, 9.684], [7.431, 0.909, 3.353], [3.69, 5.363, 1.345]], "Si": [[4.85, 0.993, 8.325], [7.402, 6.433, 10.018], [10.094, 7.362, 2.911], [8.248, 8.824, 1.117], [10.068, 2.611, 9.061], [1.77, 1.353, 8.091], [6.257, 10.657, 2.863], [5.356, 6.526, 7.982], [1.516, 9.288, 7.208], [5.816, 1.405, 0.399], [1.063, 7.459, 9.322], [9.736, 5.538, 8.179], [8.576, 2.511, 0.941], [1.85, 2.815, 10.701]], "Ta": [[7.85, 4.779, 3.246], [9.194, 8.141, 6.103], [8.152, 0.914, 5.094], [4.56, 9.27, 5.92], [10.77, 2.564, 3.469], [1.768, 5.685, 1.282], [6.311, 7.826, 3.682], [3.126, 0.651, 2.364], [4.583, 4.662, 10.623], [5.733, 3.547, 6.243], [9.596, 10.035, 9.143]], "Ti": [[2.577, 2.399, 4.911]]}}, "structure_relaxed_by_dft": {"cubic_cell_side_angstrom": 10.806, "positions_angstrom": {"N": [[2.462, 1.638, 0.75], [5.136, 0.618, 1.898], [6.944, 9.141, 2.407], [1.615, 6.859, 10.72], [0.905, 2.327, 9.224]], "O": [[9.722, 1.995, 1.831], [4.383, 5.88, 9.033], [9.428, 1.122, 8.656], [9.694, 4.078, 3.576], [1.08, 4.032, 0.702], [6.677, 7.164, 8.795], [5.643, 10.257, 4.517], [7.774, 3.779, 1.706], [3.39, 1.159, 4.165], [5.303, 2.487, 7.842], [9.805, 3.93, 8.012], [9.617, 8.581, 1.892], [1.59, 3.378, 3.922], [8.801, 5.839, 9.499], [6.414, 5.303, 10.611], [3.064, 3.757, 9.87], [2.727, 9.646, 1.878], [2.775, 9.533, 6.139], [8.636, 9.089, 7.941], [8.663, 6.499, 2.965], [7.368, 1.485, 0.608], [7.463, 7.707, 5.249], [0.185, 8.694, 6.651], [5.482, 0.709, 9.85], [10.102, 7.939, 4.448], [5.136, 10.631, 7.274], [9.221, 3.081, 10.36], [6.27, 5.914, 3.141], [1.93, 2.094, 6.585], [7.198, 1.891, 6.301], [4.899, 7.79, 7.077], [0.533, 6.538, 2.557], [4.419, 3.47, 5.384], [7.7, 7.476, 0.425], [9.195, 6.409, 6.905], [2.109, 8.275, 8.339], [9.893, 1.722, 4.872], [8.628, 10.047, 5.62], [5.974, 5.252, 7.078], [8.467, 9.897, 10.77], [0.364, 6.263, 8.502], [4.746, 7.941, 4.478], [5.225, 2.984, 0.386], [1.034, 10.736, 7.856], [7.156, 3.956, 4.823], [1.07, 0.873, 3.093], [3.241, 1.035, 8.591], [10.777, 8.758, 9.629], [7.431, 0.868, 3.419], [3.661, 5.404, 1.273]], "Si": [[4.841, 1.015, 8.4], [7.407, 6.433, 10.048], [10.026, 7.398, 2.933], [8.156, 8.817, 1.189], [10.032, 2.635, 9.035], [1.776, 1.409, 8.047], [6.186, 10.642, 2.971], [5.429, 6.529, 7.988], [1.55, 9.309, 7.221], [5.725, 1.431, 0.51], [1.036, 7.508, 9.312], [9.738, 5.57, 8.208], [8.52, 2.556, 0.909], [1.894, 2.848, 10.591]], "Ta": [[7.991, 4.713, 3.296], [9.214, 8.173, 6.102], [8.222, 0.936, 5.106], [4.628, 9.301, 5.967], [0.052, 2.35, 3.344], [1.73, 5.733, 1.273], [6.404, 7.639, 3.709], [2.948, 0.544, 2.197], [4.567, 4.668, 10.597], [5.974, 3.513, 6.33], [9.486, 10.044, 9.199]], "Ti": [[2.81, 2.538, 5.022]]}}, "run_times": ["a learned potential's quench at 7 K/ps in LAMMPS, 4 melts to a run, 4 runs (398 to 401 atoms): 3,429 to 3,519 s each on 4 vCPUs (AMD EPYC).", "a learned potential's quench of 6 small cells in LAMMPS (81 atoms): 168 s on 4 vCPUs (AMD EPYC).", "r²SCAN relaxation, 6 runs (81 to 84 atoms): 44 to 322 s each on 16 vCPUs (AMD EPYC, Intel Xeon).", "r²SCAN single point, 6 runs (81 to 84 atoms): 7 to 12 s each on 16 vCPUs (AMD EPYC, Intel Xeon).", "HSE06 single point, 6 runs (81 to 84 atoms): 19 to 38 s each on 16 vCPUs (AMD EPYC, Intel Xeon)."]}